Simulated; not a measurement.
{"property": "binding of a point defect to a dislocation", "host": "Mo", "host_structure": "bcc", "dislocation": "1/2⟨111⟩ 71° mixed dislocation", "burgers_vector": "1/2⟨111⟩, 2.71 Å long", "line": "⟨111⟩", "glide_plane": "{110}", "defect": "Au in place of Mo", "series": ["Substitutes for Mo, and its vacancy, at the 1/2⟨111⟩ 71° mixed dislocation in Mo, by defect", "Au in place of Mo at the dislocations of Mo, by dislocation", "Substitutional Au at the 1/2⟨111⟩ 71° mixed dislocation in bcc elements, by host"], "definition": "The defect's energy in the perfect crystal less that at its best place found at the core, each over the same cell without it, so that a positive value means attraction. The defect is defined by the atoms added and removed, and may take any shape.", "cell": "A periodic cell of 609 atoms, 8.1 Å long along the line, has two straight dislocations of opposite sign. Each lies 22 Å from the nearest other, and the cell was strained to cancel its mean normal stresses across the line, which leaves shear stresses of up to 0.6 GPa. One dislocation takes the defect.", "method": "Plane-wave PAW DFT in our DFT code, at 0 K, with no vibrations or spin–orbit coupling. Every run has a cutoff of 330 eV (the middle of its fade, and below the program's default for many elements) and Gaussian smearing of 0.25 eV. PBEsol relaxed the structures, at its own lattice. The values in r²SCAN and RPBE are single points on those, scaled to each one's own volume. Each supercell's energy follows our DFT code's search for lower electronic states, magnetic ones included. The reference is a perfect supercell of 216 atoms with the same length along the line. Forces are under 0.02 eV/Å, with the atoms over 11 Å across the line from the defect held, on a 1×1×2 k-mesh that is shifted by a quarter step. Half-shifted meshes of 2×2×8 and 3×3×8 in the two cells, run from the same moments with no new search, change PBEsol's binding by +0.00 eV, which is added to each method's value. They also decide between places within 0.08 eV.", "search": "At the core the learned potential PET-MAD made 33 relaxations, from unlike sites and from random leaps. DFT relaxed 6 structures: the lowest of those and some sites picked for their strain or bonding. The perfect crystal was searched likewise, with 1 in DFT.", "known_errors": "This kind of calculation narrowly missed its check against measurements. r²SCAN gave 9 of 13 bindings within a factor of 1.5 (median error 18%), while H in Al, N in Fe, O in Ta and Ag in Al were 36 to 70% too weak. Differences between like cases had 13 of 16 signs right, but a median error of 53%, where 50% was allowed. That covers only the hosts Al, Fe, Ni, Cu, Ag, Ta and W. In a test with embedded-atom potentials, this cell bound a vacancy 9% more strongly in W and 9% more strongly in Fe than a cell over twice as wide. In 5 DFT repeats, a line at least half as long again changed the binding by 0.015 eV (3%) on average. In 11 random cases, a search twice as wide and from another seed changed none by over 0.03 eV (3%). On nine bindings in Al, Cu, Mo and W, eight of them in smaller cells, r²SCAN in VASP differed by 0.012 eV (2%) on average, and by at most 0.035 eV (9%). On 27 in Al, Nb and Ta it differed by 0.029 eV (4%) on average, and most for Fe, whose moments differed too: by 0.12 eV (14%) in Ta, and by 0.23 eV in Nb, where our DFT code found no binding. In 58 tests of r²SCAN, PBEsol and RPBE on small cells, these settings gave forces within 0.5% of those at 600 eV with the default cores.", "binding_energy_eV": {"PBEsol": 1.01, "r²SCAN": 1.05, "RPBE": 1.02}, "agreement": "All find attraction. They span 0.04 eV, or 4% of their mean size.", "by_place": {"about": "PBEsol's binding at each unlike place that it relaxed, on the relaxations' mesh, plus the finer meshes' change of the best place's binding. So the other rows can be 0.1 eV off.", "columns": ["x from the core's middle (Å)", "y", "the clean site's volume (% over the crystal's)", "nearest atoms", "binding (eV)"], "rows": [[-1.0, 1.9, 12.4, "11 Mo at 2.65–3.24 Å", 1.01], [1.1, 1.9, 11.9, "11 Mo at 2.65–3.28 Å", 0.99], [-1.1, -0.4, -3.4, "12 Mo at 2.57–3.15 Å", 0.65], [1.2, -0.4, -3.1, "12 Mo at 2.57–3.16 Å", 0.63], [-18.5, 0.2, 0.0, "14 Mo at 2.77–3.09 Å", 0.06, "between the dislocations"], [0.0, -2.8, -4.9, "14 Mo at 2.67–3.05 Å", 0.0]]}, "structures_in_PBEsol": {"about": "Of the main states. Atoms are given in Å from the guest, with z along the line, and at the core y normal to {110}. The crystal's nearest neighbours are 2.71 Å apart. A Löwdin charge depends on its basis, and suits only a comparison of the two places.", "clean_core": {"atoms_unlike_the_crystal's_by_common_neighbour_analysis_in_2.71_ang_of_line": {"other": 4}}, "at_the_core": {"ang_from_the_core's_middle": 2.1, "side": "away from the extra half-plane (stretched)", "clean_site's_Voronoi_volume_percent_over_the_crystal's": 12.4, "nearest_atoms": "11 Mo at 2.65–3.24 Å", "ang_off_its_site": 0.49, "host_atoms_that_moved_over_0.3_bonds": 0, "Lowdin_charge_e": 0.53, "moment_added_to_the_cell_muB": 0.0, "atoms": ["Au 0.00 0.00 0.00", "Mo 1.18 2.21 -0.88", "Mo -0.17 -2.39 -1.28", "Mo -0.10 -2.34 1.45", "Mo -0.58 0.02 2.71", "Mo -0.51 -0.06 -2.82", "Mo -1.70 2.16 0.88", "Mo 2.75 0.02 1.16", "Mo 1.09 2.07 1.88", "Mo 2.69 0.05 -1.59", "Mo 2.17 -2.35 -0.43", "Mo -1.64 2.12 -1.81", "Mo -2.45 -2.21 0.62", "Mo -3.26 0.09 -1.05", "Mo -3.28 0.11 1.66", "Mo -2.48 -2.24 -2.10", "Mo 2.19 -2.36 2.29"]}, "in_the_perfect_crystal": {"nearest_atoms": "14 Mo at 2.77–3.09 Å", "ang_off_its_site": 0.0, "host_atoms_that_moved_over_0.3_bonds": 0, "Lowdin_charge_e": 0.58, "moment_added_to_the_cell_muB": 0.0, "atoms": ["Au 0.00 0.00 0.00", "Mo 0.01 0.01 -2.77", "Mo 0.00 0.00 2.77", "Mo -1.31 -2.27 0.93", "Mo -2.62 0.00 -0.92", "Mo 1.31 2.27 -0.92", "Mo 2.62 0.00 0.93", "Mo 1.31 -2.27 -0.93", "Mo -1.31 2.28 0.93", "Mo 1.26 -2.18 1.79", "Mo -1.26 -2.18 -1.78", "Mo -1.26 2.18 -1.78", "Mo -2.52 0.00 1.79", "Mo 2.52 0.00 -1.79", "Mo 1.26 2.19 1.79"]}}, "run_times": ["PBEsol relaxation of the host alone in the dipole's cell, with a search for lower electronic states, in our DFT code (609 atoms): 175 s on one H200.", "a search of a defect's sites and shapes, with the learned potential PET-MAD, 2 runs (216 to 609 atoms): 58 to 106 s each on 16 vCPUs (Intel Xeon).", "PBEsol relaxation of the defect in the dipole's cell, with a search for lower electronic states, in our DFT code, 6 runs (609 atoms): 168 to 178 s each on one H100.", "PBEsol single point of the host alone in the dipole's cell, on a finer mesh, in our DFT code (609 atoms): 94 s on one H100.", "PBEsol single point of the defect in the dipole's cell, on a finer mesh, in our DFT code, 2 runs (609 atoms): 147 to 150 s each on one H100.", "r²SCAN single point of the defect in the dipole's cell, with a search for lower electronic states, in our DFT code (609 atoms): 256 s on one H100.", "r²SCAN single point of the host alone in the dipole's cell, with a search for lower electronic states, in our DFT code (609 atoms): 256 s on one H100.", "RPBE single point of the defect in the dipole's cell, with a search for lower electronic states, in our DFT code (609 atoms): 145 s on one H100.", "RPBE single point of the host alone in the dipole's cell, with a search for lower electronic states, in our DFT code (609 atoms): 140 s on one H200.", "PBEsol relaxation of the host alone in the perfect supercell, with a search for lower electronic states, in our DFT code (216 atoms): 694 s on 16 vCPUs (AMD EPYC).", "PBEsol relaxation of the defect in the perfect supercell, with a search for lower electronic states, in our DFT code (216 atoms): 843 s on 16 vCPUs (AMD EPYC).", "PBEsol single point of the host alone in the perfect supercell, on a finer mesh, in our DFT code (216 atoms): 24 s on one H100.", "PBEsol single point of the defect in the perfect supercell, on a finer mesh, in our DFT code (216 atoms): 24 s on one H100.", "r²SCAN single point of the defect in the perfect supercell, with a search for lower electronic states, in our DFT code (216 atoms): 1,337 s on 16 vCPUs (AMD EPYC).", "r²SCAN single point of the host alone in the perfect supercell, with a search for lower electronic states, in our DFT code (216 atoms): 1,395 s on 16 vCPUs (AMD EPYC).", "RPBE single point of the defect in the perfect supercell, with a search for lower electronic states, in our DFT code (216 atoms): 724 s on 16 vCPUs (AMD EPYC).", "RPBE single point of the host alone in the perfect supercell, with a search for lower electronic states, in our DFT code (216 atoms): 748 s on 16 vCPUs (AMD EPYC)."]}